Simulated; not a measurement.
{"formula": "La4CO3", "space_group": "P2/c", "property": "orbital make-up of the electronic states", "method": {"name": "r²SCAN, with Löwdin's projections of the states", "program": "our DFT code", "known_error": "In our tests on 61 crystals, our DFT code and VASP agreed within 0.05 eV on a centre and 1 point on a share nine times in ten, but another choice of orbitals often changes a share by 10 to 60% of itself, and typically moves a centre by 0.1 eV, or by 0.3 for an early metal's d and 0.7 for a metal's p."}, "notes": ["Our DFT code projects the states on free atoms' orbitals, made orthogonal by Löwdin's method, and our own script averages over energy, so counts and shares are approximate.", "A shell's centre is the mean energy of the middle 80% of its filled states, over all its element's atoms, and its marks are the means around their 10% and 90% points. Its count includes its share of the bonds, so a formally empty shell has one too.", "What a shell has below the lowest energy that is counted, as in the 2s bands of N, O and F, is left out, so its count can be short.", "Energies are from the Fermi level, and states are counted down to −12 eV. A shell may have gaps between its marks, so its centre is a mean and needn't be a level. Weight in a distant band can pull a mark far out, and the centre too.", "Densities of states are of both spins, and are converged to about 5%, except beside narrow peaks and in dips. Those at the Fermi level are averaged over about 0.1 eV, so beside a steep edge they take in its tail.", "The rest of the states lies in shells that aren't named, such as most elements' outer s, or in no orbital, as between the atoms. Most metals' empty p shells aren't projected on, so their neighbours' counts and shares take in part of that weight.", "The d shell of La is wide enough to take in part of the neighbours' states, so its weight in the filled states and at the Fermi level can be too high.", "The f shell of La is empty in the free atom, so its count is mixed in from other states, and its weight in the filled states and at the Fermi level depends much on the projection."], "structure": {"cell": {"a": 6.415, "b": 7.425, "c": 6.444, "beta": 109.51}, "sites": [["La", "4g", 0.2495, 0.1237, 0.0005], ["La", "4g", 0.2488, 0.3737, 0.4979], ["C", "2e", 0, 0.1344, 0.25], ["O", "2e", 0, 0.6218, 0.25], ["O", "2f", 0.5, 0.3775, 0.25], ["O", "2f", 0.5, 0.8699, 0.25]], "relaxed_in": "r²SCAN", "starting_structure": "a guess, made by putting other elements into another crystal's structure, and relaxing or resizing it with learned potentials"}, "values": {"filled_shells": {"La 5d": {"electrons_per_atom": 1.6, "centre_eV": -2.95, "lower_mark_eV": -6.4, "upper_mark_eV": -0.4}, "La 4f": {"electrons_per_atom": 0.2, "centre_eV": -2.79, "lower_mark_eV": -5.5, "upper_mark_eV": -0.3}, "C 2p": {"electrons_per_atom": 3.1, "centre_eV": -1.65, "lower_mark_eV": -2.1, "upper_mark_eV": -1.3}, "O 2p": {"electrons_per_atom": 4.8, "centre_eV": -4.89, "lower_mark_eV": -5.5, "upper_mark_eV": -4.3}}, "states_at_the_fermi_level_per_eV_per_atom": 0.31, "mean_states_per_eV_per_atom_in_ranges_from_the_fermi_level": {"−1.5 to 0 eV": 0.28, "−0.3 to 0 eV": 0.29, "0 to 0.3 eV": 0.32, "0 to 1.5 eV": 0.47}, "shares_at_the_fermi_level_percent": {"La 5d": 75, "La 4f": 14, "C 2p": 4, "O 2p": 4, "the rest": 2}, "states_at_the_fermi_level_per_eV_per_atom_of_its_element": {"La 5d": 0.46, "La 4f": 0.089, "C 2p": 0.11, "O 2p": 0.037}}, "ground_state": {"method": "r²SCAN", "program": "our DFT code", "energy_above_hull_meV_per_atom": 3, "magnetic_order": "none"}, "notes_on_the_results": {"notes": ["Within 1.5 eV of the Fermi level the density of states, per eV and atom and averaged over about 0.1 eV, is highest (1.06) at the lower end of that range. Within 1.5 eV of the Fermi level it is lowest (0.12) at −1.10 eV."]}, "run_times": {"this_property": ["Our DFT code, r²SCAN single point with density of states (16 atoms, 180 k-points, 1,089-point k-mesh for the density of states): 57 s on 16 vCPUs (AMD EPYC)."]}}